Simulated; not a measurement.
{"formula": "CsRuO4", "space_group": "I4_1/a", "property": "altermagnetism and spin splitting", "method": {"name": "r²SCAN", "program": "dft", "known_error": "Its classing of a given order agreed with a second analysis for all 137 antiferromagnets in our tests, so it is as sure as the calculated order and structure."}, "notes": ["These values belong to the calculated collinear order, which may well not be the real one, and another order would have others.", "In the calculated order, spins are opposed in half of the Ru–Ru pairs at 4.68 Å and in all at 5.87 Å. The real crystal's pattern can be another.", "The remaining notes are on the crystal's structure and ground state.", "r²SCAN can choose the wrong magnetic order, or give one to a crystal that really has none."], "caution": "The crystal's structure or ground state is in some doubt; see the notes after the results.", "structure": {"origin_choice": 2, "cell": {"a": 5.866, "c": 14.602}, "sites": [["Cs", "4a", 0, 0.25, 0.125], ["Ru", "4b", 0, 0.25, 0.625], ["O", "16f", 0.0439, 0.0067, 0.6888]], "relaxed_in": "r²SCAN", "starting_structure": "a guess, made by putting other elements into another crystal's structure, and relaxing or resizing it with learned potentials"}, "values": {"is_altermagnet": false, "largest_spin_moment_within_a_sphere_μB": 0.37}, "ground_state": {"method": "r²SCAN", "program": "dft", "energy_above_hull_meV_per_atom": 0, "magnetic_order": "antiferromagnetic"}, "notes_on_the_results": {"notes": ["It isn't an altermagnet, since a translation takes one spin's atoms to the other's, which makes the two spins' bands the same at every k-point. None of the orders that were searched is one.", "The remaining notes are on the crystal's structure and ground state.", "The crystal's relaxation moved far from the starting structure.", "Without a U, the gap in r²SCAN of a compound with moments on an open d shell can be several times too narrow.", "The ground state leaves out spin–orbit coupling, which is strong on Ru, and can change or remove the moments, and with them the order and any gap."]}}